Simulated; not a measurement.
{"material": "C2/c Ta₂O₅(100) on P6₃/mmc BaNiO₃(10-10)", "family": "junctions of semiconductors and insulators", "design": {"substrate": "BaNiO3", "film": "Ta2O5", "fit": 1}, "method": "One abrupt interface between two stoichiometric slabs in vacuum, at 0 K, with the film strained to the substrate. Indices are on the axes of each space group's standard setting. Each crystal was relaxed beforehand in r²SCAN+rVV10 in VASP. The learned potential PET-MAD ranked its faces and endings, and with D3 chose the arrangement, and but for magnetic metals and some other magnets set the film's thinning and inner displacements and each slab's far face, which DFT holds as they are. r²SCAN+rVV10 in our DFT code (PAW, 480 eV, dipole correction) relaxed up to 6 Å on each side of the interface, and the same atoms of each slab alone, for up to three pairs of endings. The values are those of the pair with the highest work of separation less the cost of its two cuts, which is the potential's less what the bare slabs gain in DFT. Band edges are those of the unstrained bulk crystals in HSE06, plus any spin–orbit shift from r²SCAN in VASP, lined up by the atoms' potentials in each slab's middle, and followed to the interface along any field there.", "check_against_measurements": {"summary": "The valence offsets were compared with published measurements on 103 pairs, whatever face was measured, and the conduction offsets on 40, many of them derived from measured gaps. They were 0.91 and 0.93 eV off (root mean square). Half of the valence offsets were within 0.38 eV, but 19 missed by over 1 eV, and the worst by 3.9 eV. Sorted afterwards, those with a face that is said to be made neutral by a partly filled plane, or with a warning of a field, did no better than predicting no change, and those with a gap of over 6 eV were about 1.2 eV off. The work and the dipole are unchecked. About a fifth of the library was added after this comparison: most of its magnets, ordered alloys and semimetals, every crystal of over 24 atoms, and those with Pr, Nd or a noble gas.", "properties": {"valence offset": {"bar": "missed, with a mean error in a change of 0.92 eV, against a bar of 0.35 and 1.76 for predicting no change", "least_change_taken_as_resolved": "0.95 eV"}, "conduction offset": {"bar": "missed, with a mean error in a change of 0.70 eV, against a bar of 0.35 and 1.42 for predicting no change", "least_change_taken_as_resolved": "0.95 eV"}}}, "known_limit": "Our DFT code often warns that a k-mesh, which is shifted off Γ, lacks the crystal's symmetry. For 107 bulk crystals with that warning, the HSE06 gaps were within 0.1 eV of VASP's. Its effect on the slabs is untested.", "warnings": ["This is the B form of Ta₂O₅, which is made under pressure, and not the form of usual films.", "Nothing tests how far the two crystals would react in time, or whether this interface could be grown. Other faces, endings or oxygen contents can give very different values."], "substrate": {"formula": "BaNiO3", "space_group": "P6_3/mmc", "lattice_lengths_A": [5.616, 5.616, 4.764], "face": "(10-10)", "cells_in_the_ending": 1, "outer_planes_before_relaxing": "BaO, O₂ at 0.9 Å, Ni₂ at 1.6 Å, O₂ at 2.3 Å", "on_the_relaxed_bare_face": "each element's outermost atom lies at a depth of 0.0 Å for O, 0.0 Å for Ba and 1.4 Å for Ni", "hse06_gap_eV": 3.2, "r2scan_rvv10_gap_without_spin_orbit_coupling_eV": 1.62, "spin_orbit_coupling_included": true, "bare_ionisation_energy_eV": 5.3, "bare_electron_affinity_eV": 2.1}, "film": {"formula": "Ta2O5", "space_group": "C2/c", "lattice_lengths_A": [12.798, 4.838, 5.511], "face": "(100)", "cells_in_the_ending": 1, "outer_planes_before_relaxing": "O₂, Ta₂ at 0.8 Å, O₂ at 1.2 Å, O₂ at 2.5 Å", "on_the_relaxed_bare_face": "each element's outermost atom lies at a depth of 0.0 Å for O and 0.8 Å for Ta", "note": "The lattice lengths are the unstrained crystal's, and the bare levels the strained film's.", "hse06_gap_eV": 4.69, "r2scan_rvv10_gap_without_spin_orbit_coupling_eV": 3.68, "spin_orbit_coupling_included": true, "bare_ionisation_energy_eV": 8.86, "bare_electron_affinity_eV": 4.18}, "fit": "1 cell of Ta₂O₅(100) on 1 of BaNiO₃(10-10), with [010] along [0001], in 26.7 Å² and 92 atoms; the film is strained by +1.9% and −1.5% in the plane and −0.3% along its normal", "values": {"valence_offset_eV": -0.64, "conduction_offset_eV": 0.84, "work_of_separation_J_per_m2": 0.99, "shortest_distance_across_A": 2.21, "interface_dipole_eV": 2.92, "alignment": "straddling (type I), with the lower conduction edge in BaNiO₃ and the higher valence edge in BaNiO₃"}, "standard_errors": {}, "definitions": {"valence_offset_eV": "The film's valence edge less the substrate's.", "conduction_offset_eV": "The film's conduction edge less the substrate's.", "work_of_separation_J_per_m2": "The energy to part the interface into two relaxed slabs, with the film still strained.", "shortest_distance_across_A": "The shortest distance between an atom of the substrate and one of the film.", "interface_dipole_eV": "How far joining raises the film's levels against the substrate's, from where a common vacuum level puts them."}, "search": ["the learned potential PET-MAD, with D3's dispersion, relaxed 32 placings, and has a work of separation of 0.97 J/m² for this one", "BaNiO₃ ends, before relaxing and in one cell of its face, in BaO, O₂ at 0.9 Å, Ni₂ at 1.6 Å, O₂ at 2.3 Å", "Ta₂O₅ ends, before relaxing and in one cell of its face, in O₂, Ta₂ at 0.8 Å, O₂ at 1.2 Å, O₂ at 2.5 Å"], "other_endings": [], "bonding": "shortest distance across 2.21 Å (Ta–O, the film's atom first); contacts within 1.17 times their covalent radii and 0.7 Å of both atoms' shortest: Ta–O 3.7 per nm² at 2.21 Å, O–Ba 15.0 per nm² at 2.59–3.19 Å", "structure": {"cell_A": [[4.764, 0.0, 0.0], [0.0, 5.616, 0.0], [0.0, 0.0, 56.0]], "symbols": "Ba O O O Ni Ni O O O Ba Ba O O O Ni Ni O O O Ba Ba O O O Ni Ni O O O Ba Ba O O O Ni Ni O O O Ba Ba O O O Ni Ni O O O Ba O O Ta Ta O O O O O O Ta Ta O O O O Ta Ta O O O O O O Ta Ta O O O O Ta Ta O O O O O O Ta Ta O O", "substrate_atoms": 50, "positions_from_the_learned_potential_A": [[3.57, 2.81, 7.14], [3.57, 0.0, 7.13], [1.19, 4.34, 7.86], [1.19, 1.27, 7.86], [2.38, 0.0, 8.55], [0.01, 0.0, 8.54], [3.58, 1.26, 9.28], [3.58, 4.36, 9.28], [1.2, 0.0, 10.01], [1.19, 2.81, 10.25], [3.57, 5.62, 11.85], [3.57, 2.81, 12.03], [1.19, 1.56, 12.75], [1.19, 4.06, 12.75], [2.38, 2.81, 13.47], [0.0, 2.81, 13.47], [3.57, 4.06, 14.19], [3.57, 1.56, 14.19], [1.19, 2.81, 14.91], [1.19, 0.0, 15.09], [3.57, 2.81, 16.71], [3.57, 5.62, 16.89], [1.19, 4.37, 17.61], [1.19, 1.25, 17.61], [2.38, 5.62, 18.33], [0.0, 5.62, 18.33], [3.57, 1.25, 19.05], [3.57, 4.37, 19.05], [1.19, 5.62, 19.78], [1.19, 2.81, 19.95], [3.57, 5.62, 21.58], [3.57, 2.81, 21.75], [1.19, 1.56, 22.48], [1.19, 4.06, 22.48], [2.38, 2.81, 23.2], [0.0, 2.81, 23.2], [3.57, 4.06, 23.92], [3.57, 1.56, 23.92], [1.19, 2.81, 24.64], [1.17, 5.61, 24.84], [3.57, 2.8, 26.44], [3.54, 0.01, 26.68], [1.15, 4.37, 27.37], [1.15, 1.24, 27.39], [2.35, 5.61, 28.11], [4.71, 5.61, 28.13], [3.53, 1.25, 28.77], [3.52, 4.34, 28.74], [1.18, 5.59, 29.64], [1.21, 2.81, 29.54], [4.61, 1.81, 48.87], [4.4, 4.62, 48.87], [0.8, 3.3, 48.04], [3.45, 0.49, 48.05], [2.02, 4.81, 48.0], [2.22, 2.0, 47.99], [4.05, 0.42, 46.26], [0.2, 3.22, 46.25], [2.39, 4.16, 44.93], [1.87, 1.35, 44.93], [3.33, 0.06, 44.53], [0.92, 2.87, 44.53], [4.17, 1.89, 43.7], [0.08, 4.7, 43.7], [2.46, 0.2, 42.62], [1.79, 3.01, 42.62], [3.29, 2.04, 41.79], [0.96, 4.84, 41.79], [4.26, 3.54, 41.4], [4.76, 0.73, 41.4], [1.69, 4.45, 40.07], [2.56, 1.64, 40.07], [4.76, 2.55, 38.74], [4.25, 5.35, 38.74], [0.96, 4.05, 38.35], [3.29, 1.24, 38.35], [1.79, 0.28, 37.52], [2.46, 3.08, 37.52], [0.09, 4.21, 36.43], [4.2, 1.37, 36.43], [0.91, 0.39, 35.51], [3.32, 3.21, 35.69], [1.9, 1.91, 35.19], [2.4, 4.73, 35.2], [4.17, 2.86, 34.01], [0.34, 0.07, 33.74], [2.29, 1.26, 32.11], [2.0, 3.99, 32.12], [3.47, 2.78, 32.3], [0.89, 5.58, 31.85], [4.36, 4.21, 31.36], [4.62, 1.56, 31.38]], "relaxed_positions_A": [[3.57, 2.81, 7.14], [3.57, 0.0, 7.13], [1.19, 4.34, 7.86], [1.19, 1.27, 7.86], [2.38, 0.0, 8.55], [0.01, 0.0, 8.54], [3.58, 1.26, 9.28], [3.58, 4.36, 9.28], [1.2, 0.0, 10.01], [1.19, 2.81, 10.25], [3.57, 5.62, 11.85], [3.57, 2.81, 12.03], [1.19, 1.56, 12.75], [1.19, 4.06, 12.75], [2.38, 2.81, 13.47], [0.0, 2.81, 13.47], [3.57, 4.06, 14.19], [3.57, 1.56, 14.19], [1.19, 2.81, 14.91], [1.19, 0.0, 15.09], [3.57, 2.81, 16.71], [3.57, 5.62, 16.89], [1.19, 4.37, 17.61], [1.19, 1.25, 17.61], [2.38, 5.62, 18.33], [0.0, 5.62, 18.33], [3.57, 1.25, 19.05], [3.57, 4.37, 19.05], [1.19, 5.62, 19.78], [1.19, 2.81, 19.95], [3.57, 5.62, 21.58], [3.57, 2.81, 21.75], [1.19, 1.56, 22.48], [1.19, 4.06, 22.48], [2.38, 2.81, 23.2], [0.0, 2.81, 23.2], [3.57, 4.06, 23.92], [3.57, 1.56, 23.92], [1.19, 2.81, 24.64], [1.18, 5.62, 24.84], [3.57, 2.81, 26.44], [3.54, 0.01, 26.67], [1.14, 4.38, 27.36], [1.14, 1.24, 27.38], [2.35, 5.61, 28.1], [4.72, 5.61, 28.11], [3.52, 1.24, 28.76], [3.52, 4.35, 28.72], [1.18, 5.59, 29.61], [1.22, 2.81, 29.53], [4.6, 1.82, 48.84], [4.4, 4.63, 48.84], [0.79, 3.3, 48.02], [3.45, 0.5, 48.02], [2.02, 4.82, 47.97], [2.22, 2.01, 47.97], [4.05, 0.42, 46.23], [0.19, 3.23, 46.23], [2.38, 4.17, 44.9], [1.86, 1.36, 44.91], [3.33, 0.07, 44.5], [0.92, 2.88, 44.5], [4.17, 1.9, 43.68], [0.08, 4.7, 43.68], [2.46, 0.2, 42.6], [1.79, 3.01, 42.6], [3.29, 2.04, 41.77], [0.96, 4.85, 41.77], [4.25, 3.55, 41.38], [4.76, 0.74, 41.38], [1.69, 4.45, 40.05], [2.56, 1.64, 40.05], [4.76, 2.55, 38.71], [4.25, 5.36, 38.72], [0.96, 4.06, 38.32], [3.29, 1.25, 38.32], [1.79, 0.28, 37.49], [2.46, 3.09, 37.5], [0.09, 4.21, 36.41], [4.19, 1.37, 36.4], [0.9, 0.38, 35.48], [3.32, 3.21, 35.66], [1.9, 1.91, 35.16], [2.4, 4.72, 35.18], [4.19, 2.85, 33.99], [0.33, 0.08, 33.71], [2.29, 1.26, 32.1], [2.0, 4.0, 32.11], [3.47, 2.78, 32.29], [0.88, 5.58, 31.8], [4.35, 4.21, 31.35], [4.63, 1.58, 31.36]], "largest_force_eV_per_A": 0.072}, "run_times": ["structure search with the learned potential PET-MAD and D3 (92 atoms): 234 s on 16 vCPUs (AMD EPYC).", "r²SCAN+rVV10 potentials and edges of a bulk crystal in our DFT code, 2 runs (10 to 14 atoms): 5 to 9 s each on 16 vCPUs (AMD EPYC, Intel Xeon).", "HSE06 band edges of a bulk crystal in our DFT code, 2 runs (10 to 14 atoms): 9 to 10 s each on 16 vCPUs (AMD EPYC).", "r²SCAN+rVV10 relaxation of a slab in our DFT code, 3 runs (42 to 92 atoms): 32 to 177 s each on 16 vCPUs (AMD EPYC, Intel Xeon).", "r²SCAN+rVV10 single point of a slab in our DFT code, 3 runs (42 to 92 atoms): 35 to 91 s each on 16 vCPUs (AMD EPYC, Intel Xeon)."]}